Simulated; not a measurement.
{"formula": "Rb2Hg2TeO6", "space_group": "C2/m", "property": "orbital make-up of the electronic states", "method": {"name": "r²SCAN, with Löwdin's projections of the states", "program": "our DFT code", "known_error": "In our tests on 61 crystals, our DFT code and VASP agreed within 0.05 eV on a centre and 1 point on a share nine times in ten, but another choice of orbitals often changes a share by 10 to 60% of itself, and typically moves a centre by 0.1 eV, or by 0.3 for an early metal's d and 0.7 for a metal's p."}, "notes": ["Our DFT code projects the states on free atoms' orbitals, made orthogonal by Löwdin's method, and our own script averages over energy, so counts and shares are approximate.", "A shell's centre is the mean energy of the middle 80% of its filled states, over all its element's atoms, and its marks are the means around their 10% and 90% points. Its count includes its share of the bonds, so a formally empty shell has one too.", "What a shell has below the lowest energy that is counted, as in the 2s bands of N, O and F, is left out, so its count can be short.", "Energies are from the valence-band top, and states are counted down to −12 eV, or −17 for Rb 4p, Hg 5d and Te 5s. A shell may have gaps between its marks, so its centre is a mean and needn't be a level. Weight in a distant band can pull a mark far out, and the centre too.", "The shares of the highest filled and the lowest empty state are means over any states that are degenerate with them. Those within 0.3 eV can differ, since a flatter band nearby can outweigh that state.", "These states are calculated without spin–orbit coupling, which would split Hg 5d, Rb 4p and Te 5p."], "caution": "Some of these results are doubtful; see the notes after them.", "structure": {"cell": {"a": 6.096, "b": 9.862, "c": 6.935, "beta": 112.34}, "sites": [["Rb", "4g", 0, 0.1803, 0], ["Hg", "4h", 0, 0.3322, 0.5], ["Te", "2c", 0, 0, 0.5], ["O", "4i", 0.2191, 0, 0.3492], ["O", "8j", 0.1906, 0.1406, 0.685]], "relaxed_in": "r²SCAN", "starting_structure": "a guess, made by putting other elements into a known structure and scaling its cell"}, "values": {"filled_shells": {"Rb 4p": {"electrons_per_atom": 6.0, "centre_eV": -10.19, "lower_mark_eV": -10.8, "upper_mark_eV": -9.6}, "Hg 5d": {"electrons_per_atom": 9.9, "centre_eV": -5.49, "lower_mark_eV": -6.4, "upper_mark_eV": -3.2}, "Te 5s": {"electrons_per_atom": 0.7, "centre_eV": -9.51, "lower_mark_eV": -10.4, "upper_mark_eV": -8.9}, "Te 5p": {"electrons_per_atom": 1.3, "centre_eV": -5.26, "lower_mark_eV": -6.7, "upper_mark_eV": -3.7}, "O 2p": {"electrons_per_atom": 5.1, "centre_eV": -2.64, "lower_mark_eV": -6.1, "upper_mark_eV": -0.7}}, "shares_within_0.3_eV_of_the_valence_band_top_percent": {"O 2p": 83, "Hg 5d": 15, "the rest": 2}, "shares_within_0.3_eV_of_the_conduction_band_bottom_percent": {"O 2p": 27, "Te 5s": 3, "Hg 5d": 2, "the rest": 67}, "shares_of_the_highest_filled_state_percent": {"O 2p": 84, "Hg 5d": 15, "the rest": 1}, "shares_of_the_lowest_empty_state_percent": {"O 2p": 24, "Te 5s": 3, "Hg 5d": 3, "the rest": 70}}, "ground_state": {"method": "r²SCAN", "program": "our DFT code", "energy_above_hull_meV_per_atom": 34, "magnetic_order": "none"}, "notes_on_the_results": {"notes": ["The highest energy at which Rb 4p holds most of the states is −9.62 eV, with no empty range between that and the next filled states.", "The rest of the states lies in shells that aren't named, such as most elements' outer s, or in no orbital, as between the atoms. At the conduction-band bottom it is so large that the named shells are a poor description. Most metals' empty p shells aren't projected on, so their neighbours' counts and shares take in part of that weight.", "The remaining notes are on the crystal's structure and ground state.", "At its size, the gap in r²SCAN is typically 20 to 40% too narrow, by our tests, and can be under half the real one."]}, "run_times": {"this_property": ["Our DFT code, r²SCAN single point with density of states (11 atoms, 100 k-points, 1,296-point k-mesh for the density of states): 12 s on 16 vCPUs (AMD EPYC)."]}}